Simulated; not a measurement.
{"property": "energy of a planar fault", "host": "Ti", "host_structure": "hcp", "fault": "coherent twin boundary on (1 0 -1 2)", "series": ["The coherent twin boundary on (1 0 -1 2) in hcp crystals", "Planar faults in hcp Ti"], "definition": "The energy is the excess over the perfect crystal, for each unit of the fault's area. The crystal is mirrored across the boundary.", "method": "r²SCAN, with plane waves and PAW, in a periodic cell of 40 atoms with no vacuum, and two boundaries in its 34 Å. The learned potential PET-MAD relaxed 36 shaken starts, of which 32 covered the two sides' translations, and 4 in cells doubled in the plane. r²SCAN relaxed the ideal structure, the potential's lowest and a shake of the best, with the atoms and the cell's third vector free. No atom was added or removed. The plane waves faded out smoothly about a cutoff of 360 eV, with Gaussian smearing of 0.2 eV, and energies are taken to zero width. It was relaxed on 14×6×2 k-points, and its energy is on 28×12×3. The DFT code's search for lower electronic states ran on each final structure, on the coarser mesh, and included magnetic ones. PBEsol, RPBE and LDA repeated it as single points on r²SCAN's structures, at 330, 330 and 330 eV. The structures were scaled by 0.989 for PBEsol, 1.011 for RPBE and 0.976 for LDA, which brings the pure host to that functional's own volume. There is no spin–orbit coupling, and no vibration or temperature. Neighbours are listed out to 3.51 Å, or to 1.22 times the nearest one's distance if that is more.", "known_errors": "Boundaries of this sort haven't been checked against measurements. Cells half as long again moved 14 faults' energies by 1.2 mJ/m² (0.5%) on average, and at most by 9 (2.5%). A search with about three times the starts changed none of 19 boundaries drawn at random. A metal's expansion is an estimate, corrected by the finer mesh's stress and a guessed stiffness, and can differ by 0.05 Å from its relaxed structure's.", "fault_energy_mJ_per_m2": {"r2SCAN": 377, "PBEsol": 337, "RPBE": 331, "LDA": 322}, "agreement": "The methods agree on the sign. They span 55, or 16% of their mean size.", "at_the_fault_r2SCAN": {"energy_for_each_cell_of_the_plane_meV": 475.1, "area_of_that_cell_ang2": 20.21, "on_the_coarser_mesh_mJ_per_m2": 378, "expansion_along_the_normal_ang": -0.06, "nearest_inequivalent_atoms": [{"element": "Ti", "height_ang": -5.41, "neighbours_ang": "2 Ti at 2.849, 3 Ti at 2.855, 4 Ti at 2.936, 3 Ti at 2.948"}, {"element": "Ti", "height_ang": -4.83, "neighbours_ang": "1 Ti at 2.815, 4 Ti at 2.877, 2 Ti at 2.912, 2 Ti at 2.920, 2 Ti at 2.936, 1 Ti at 2.947"}, {"element": "Ti", "height_ang": -3.63, "neighbours_ang": "1 Ti at 2.850, 2 Ti at 2.878, 2 Ti at 2.902, 2 Ti at 2.929, 2 Ti at 2.936, 3 Ti at 2.948"}, {"element": "Ti", "height_ang": -3.18, "neighbours_ang": "2 Ti at 2.815, 2 Ti at 2.827, 3 Ti at 2.849, 2 Ti at 2.920, 2 Ti at 2.936, 1 Ti at 3.207"}, {"element": "Ti", "height_ang": -2.02, "neighbours_ang": "2 Ti at 2.760, 3 Ti at 2.815, 2 Ti at 2.929, 2 Ti at 2.936, 2 Ti at 2.998, 1 Ti at 3.187"}, {"element": "Ti", "height_ang": -1.41, "neighbours_ang": "3 Ti at 2.822, 2 Ti at 2.827, 2 Ti at 2.902, 2 Ti at 2.924, 2 Ti at 2.936, 1 Ti at 3.187"}, {"element": "Ti", "height_ang": 0.0, "neighbours_ang": "4 Ti at 2.760, 4 Ti at 2.823, 1 Ti at 2.828, 2 Ti at 2.936"}, {"element": "Ti", "height_ang": 0.0, "neighbours_ang": "1 Ti at 2.828, 4 Ti at 2.924, 2 Ti at 2.936, 4 Ti at 2.998, 2 Ti at 3.207"}]}, "starts_on_the_coarser_mesh_r2SCAN": [{"start": "the ideal structure", "atoms": 40, "energy_mJ_per_m2": 378, "sideways_move_from_the_ideal_ang": 0.03, "ended": "as the one given"}, {"start": "the potential's lowest", "atoms": 40, "energy_mJ_per_m2": 378, "sideways_move_from_the_ideal_ang": 3.2}, {"start": "a shake of the best", "atoms": 40, "energy_mJ_per_m2": 378, "sideways_move_from_the_ideal_ang": 0.04}], "perfect_crystal_r2SCAN": {"space_group": "P6_3/mmc (194)", "unstrained_cell_to_which_the_indices_refer": {"a_ang": 2.936, "b_ang": 2.936, "c_ang": 4.639, "alpha": 90.0, "beta": 90.0, "gamma": 120.0}, "bulk_modulus_at_fixed_shape_and_sites_GPa": 117, "atoms": [{"element": "Ti", "neighbours_ang": "6 Ti at 2.873, 6 Ti at 2.936"}]}, "structure_r2SCAN": {"space_group": "Pmma (51)", "cell_ang": [[2.936, 0.0, 0.0], [0.0, 6.883, 0.0], [0.0, 0.0, 34.16]], "atoms_ang": ["Ti 0.000 2.368 0.358", "Ti 1.468 4.546 1.509", "Ti 1.468 0.479 2.052", "Ti 0.000 2.644 3.198", "Ti 0.000 5.533 3.778", "Ti 1.468 0.813 4.982", "Ti 1.468 3.627 5.433", "Ti 0.000 5.733 6.587", "Ti 0.000 1.978 7.198", "Ti 1.468 6.905 8.608", "Ti 1.468 4.077 8.608", "Ti 0.000 1.978 10.019", "Ti 0.000 5.733 10.630", "Ti 1.468 3.627 11.784", "Ti 1.468 0.813 12.235", "Ti 0.000 5.533 13.439", "Ti 0.000 2.644 14.019", "Ti 1.468 0.479 15.165", "Ti 1.468 4.546 15.708", "Ti 0.000 2.368 16.859", "Ti 0.000 6.407 17.438", "Ti 1.468 4.229 18.589", "Ti 1.468 1.412 19.132", "Ti 0.000 6.131 20.278", "Ti 0.000 3.242 20.858", "Ti 1.468 1.079 22.062", "Ti 1.468 5.148 22.513", "Ti 0.000 3.042 23.667", "Ti 0.000 -0.086 24.278", "Ti 1.468 4.698 25.688", "Ti 1.468 1.870 25.688", "Ti 0.000 -0.086 27.099", "Ti 0.000 3.042 27.710", "Ti 1.468 5.148 28.864", "Ti 1.468 1.079 29.315", "Ti 0.000 3.242 30.518", "Ti 0.000 6.131 31.098", "Ti 1.468 1.412 32.245", "Ti 1.468 4.229 32.787", "Ti 0.000 6.407 33.939"]}, "run_times": ["r²SCAN relaxation of the perfect crystal, in the DFT code (2 atoms): 17 s on 8 vCPUs (AMD EPYC).", "a search of a boundary's structures on the learned potential PET-MAD (40 atoms): 106 s on 16 vCPUs (AMD EPYC).", "r²SCAN relaxation of a fault, with single points of it and of the perfect crystal, in the DFT code (40 atoms): 1,000 s on 16 vCPUs (AMD EPYC).", "PBEsol search for the perfect crystal's volume, in the DFT code (2 atoms): 5 s on 8 vCPUs (AMD EPYC).", "PBEsol single points on r²SCAN's structures, in the DFT code (40 atoms): 157 s on 16 vCPUs (AMD EPYC).", "RPBE search for the perfect crystal's volume, in the DFT code (2 atoms): 7 s on 8 vCPUs (AMD EPYC).", "RPBE single points on r²SCAN's structures, in the DFT code (40 atoms): 176 s on 16 vCPUs (AMD EPYC).", "LDA search for the perfect crystal's volume, in the DFT code (2 atoms): 5 s on 8 vCPUs (AMD EPYC).", "LDA single points on r²SCAN's structures, in the DFT code (40 atoms): 502 s on 16 vCPUs (Intel Xeon)."]}